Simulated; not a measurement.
{"material": "Cmcm ScSi(001) on R-3m NaHF₂(01-12)", "family": "metals on semiconductors and insulators", "design": {"substrate": "NaHF2", "film": "ScSi", "fit": 1}, "method": "One abrupt interface between two stoichiometric slabs in vacuum, at 0 K, with the film strained to the substrate. Indices are on the axes of each space group's standard setting. Each crystal was relaxed beforehand in r²SCAN+rVV10 in VASP. The learned potential PET-MAD ranked its faces and endings, and with D3 chose the arrangement, and but for magnetic metals and some other magnets set the film's thinning and inner displacements and each slab's far face, which DFT holds as they are. r²SCAN+rVV10 in our DFT code (PAW, 480 eV, dipole correction) relaxed up to 6 Å on each side of the interface, and the same atoms of each slab alone, for up to three pairs of endings. The values are those of the pair with the highest work of separation less the cost of its two cuts, which is the potential's less what the bare slabs gain in DFT. Band edges are those of the unstrained bulk crystals in HSE06, plus any spin–orbit shift from r²SCAN in VASP, lined up by the atoms' potentials in each slab's middle, and followed to the interface along any field there.", "check_against_measurements": {"summary": "The barriers were compared with published measurements on 249 pairs, whatever face was measured and with a pair's two barriers related by its measured gap, and were 0.45 eV off for electrons and 0.53 for holes (root mean square), with the largest misses on wide gaps. Their differences between two substrates under one metal beat predicting none, though for electrons only narrowly without the gaps of over 5 eV, but those between two metals on one substrate didn't: they were 0.44 eV off against 0.38, though 70% of those measured at 0.2 eV or more had the right sign. The works were compared with those of 62 pairs, mostly from liquid drops on ceramics or glass and then raised by 28% (the median by which the solid metals' calculated surface energies exceed their liquids' measured surface tensions), and were 0.76 J/m² too high on average, most of all on nitrides, SiC and diamond, and their differences were worse than predicting none (1.04 against 0.54 J/m²). The dipole is unchecked. Where two metals' barriers were calculated to differ by 0.65 eV or more, the measured difference was typically a third of that, so a ranking of metals is the calculation's, and may not hold in real contacts. The 25 electron barriers that were calculated at 0.6 eV or less, with 1.5 eV or more for holes, were 0.5 eV too low on average. About a fifth of the library was added after this comparison: most of its magnets, ordered alloys and semimetals, every crystal of over 24 atoms, and those with Pr, Nd or a noble gas. Eleven electron barriers with those metals, seven of them Cr's, were then 0.77 eV off, or 0.43 without Cr on BN, which was 2.2 eV too low. Three more were stopped unfinished.", "properties": {"electron barrier": {"bar": "missed, with an error in a change of substrate of 0.63 eV, against a bar of 0.40 and 1.31 for predicting no change", "least_change_taken_as_resolved": "0.65 eV"}, "hole barrier": {"bar": "missed, with an error in a change of substrate of 0.80 eV, against a bar of 0.40 and 1.71 for predicting no change", "least_change_taken_as_resolved": "0.8 eV"}}, "failed": {"a barrier's change between two metals on one substrate": "an error of 0.44 eV, against a bar of 0.40 and 0.38 for predicting no change", "work of separation": "an error in a change of 1.04 J/m², against a bar of 0.45 and 0.54 for predicting no change"}}, "known_limit": "Against measurements of liquid metals on crystals with a gap, this method's works of separation did worse than predicting no change. They are those of ideal, clean faces, and can be many times the measured ones, above all on diamond, SiC and nitrides. Our DFT code often warns that a k-mesh, which is shifted off Γ, lacks the crystal's symmetry. For 107 bulk crystals with that warning, the HSE06 gaps were within 0.1 eV of VASP's. Its effect on the slabs is untested.", "warnings": ["Nothing tests how far the two crystals would react in time, or whether this interface could be grown. Other faces, endings or oxygen contents can give very different values."], "substrate": {"formula": "NaHF2", "space_group": "R-3m", "lattice_lengths_A": [3.359, 3.359, 13.72], "face": "(01-12)", "cells_in_the_ending": 1, "outer_planes_before_relaxing": "F, NaH at 0.4 Å, F at 0.9 Å, F at 2.7 Å", "on_the_relaxed_bare_face": "each element's outermost atom lies at a depth of 0.0 Å for F, 0.4 Å for H and 0.5 Å for Na", "hse06_gap_eV": 9.41, "r2scan_rvv10_gap_without_spin_orbit_coupling_eV": 7.84, "spin_orbit_coupling_included": false, "bare_ionisation_energy_eV": 9.85, "bare_electron_affinity_eV": 0.44}, "film": {"formula": "ScSi", "space_group": "Cmcm", "lattice_lengths_A": [3.986, 9.885, 3.663], "face": "(001)", "cells_in_the_ending": 1, "outer_planes_before_relaxing": "ScSi, ScSi at 1.8 Å", "on_the_relaxed_bare_face": "each element's outermost atom lies at a depth of 0.0 Å for Si and 0.2 Å for Sc", "note": "The lattice lengths are the unstrained crystal's, and the bare levels the strained film's.", "bare_work_function_eV": 3.77}, "fit": "5 cells of ScSi(001) on 6 of NaHF₂(01-12), with [010] along [01-1-1], in 100.1 Å² and 238 atoms; the film is strained by +1.1% and +0.5% in the plane and −0.3% along its normal", "values": {"electron_barrier_eV": 1.18, "hole_barrier_eV": 8.23, "work_of_separation_J_per_m2": 0.78, "shortest_distance_across_A": 2.17, "interface_dipole_eV": 2.15}, "standard_errors": {}, "definitions": {"electron_barrier_eV": "The substrate's conduction edge less the Fermi level.", "hole_barrier_eV": "The Fermi level less the substrate's valence edge.", "work_of_separation_J_per_m2": "The energy to part the interface into two relaxed slabs, with the film still strained.", "shortest_distance_across_A": "The shortest distance between an atom of the substrate and one of the film.", "interface_dipole_eV": "How far joining raises the film's levels against the substrate's, from where a common vacuum level puts them."}, "search": ["the learned potential PET-MAD, with D3's dispersion, relaxed 32 placings, and has a work of separation of 1.08 J/m² for this one", "NaHF₂ ends, before relaxing and in one cell of its face, in F, NaH at 0.4 Å, F at 0.9 Å, F at 2.7 Å", "ScSi ends, before relaxing and in one cell of its face, in ScSi, ScSi at 1.8 Å"], "other_endings": [], "bonding": "shortest distance across 2.17 Å (Sc–F, the film's atom first); contacts within 1.17 times their covalent radii and 0.7 Å of both atoms' shortest: Sc–F 6.0 per nm² at 2.17–2.35 Å, Si–Na 5.0 per nm² at 2.96–3.05 Å", "structure": {"cell_A": [[0.0, 9.935, 0.0], [-10.077, -4.968, 0.0], [0.0, 0.0, 44.8]], "symbols": "F Na H F F Na H F F Na H F F Na H F F Na H F F Na H F F Na H F F Na H F F Na H F F Na H F F Na H F F Na H F F Na H F F Na H F F Na H F F Na H F F Na H F F Na H F F Na H F F Na H F F Na H F F Na H F F Na H F F Na H F F Na H F F Na H F F Na H F F Na H F F Na H F F Na H F F Na H F F Na H F F Na H F F Na H F F Na H F F Na H F F Na H F F Na H F F Na H F F Na H F F Na H F F Na H F Sc Si Sc Si Sc Si Sc Si Sc Si Sc Si Sc Si Sc Si Sc Si Sc Si Sc Si Sc Si Sc Si Sc Si Sc Si Sc Si Sc Si Sc Si Sc Si Sc Si Sc Si Sc Si Sc Si Sc Si Sc Si Sc Si Sc Si Sc Si Sc Si Sc Si Sc Si Sc Si Sc Si Sc Si Sc Si", "substrate_atoms": 168, "positions_from_the_learned_potential_A": [[-5.04, 1.58, 7.23], [-3.36, 2.96, 7.67], [-5.04, 0.56, 7.59], [-5.04, 4.42, 8.0], [-3.36, 2.78, 9.91], [-5.04, 4.23, 10.31], [-3.36, 1.74, 10.35], [-3.36, 0.69, 10.78], [-5.04, 3.95, 12.59], [-3.36, 0.42, 13.03], [-5.04, 2.91, 13.03], [-5.04, 1.86, 13.48], [-3.36, 0.12, 15.27], [-5.04, 1.56, 15.71], [-3.36, 4.04, 15.71], [-6.72, 3.0, 16.15], [-5.04, 1.26, 17.95], [-3.36, 2.7, 18.39], [-5.04, 0.21, 18.39], [-5.04, 4.13, 18.83], [-3.35, 2.46, 20.73], [-5.04, 3.98, 21.09], [-3.35, 1.46, 21.15], [-6.66, 0.39, 21.68], [-5.05, 3.39, 23.32], [-6.48, -0.01, 23.88], [-4.91, 2.55, 23.89], [-4.7, 1.45, 24.57], [-5.04, 6.55, 7.23], [-3.36, 7.92, 7.67], [-5.04, 5.53, 7.59], [-5.04, -0.55, 8.0], [-3.36, 7.75, 9.91], [-5.04, -0.74, 10.31], [-3.36, 6.71, 10.35], [-3.36, 5.66, 10.78], [-5.04, -1.01, 12.59], [-3.36, 5.39, 13.03], [-5.04, -2.06, 13.03], [-5.04, 6.83, 13.48], [-3.36, 5.09, 15.27], [-5.04, 6.53, 15.71], [-3.36, -0.92, 15.71], [-6.72, -1.97, 16.15], [-5.04, 6.23, 17.95], [-3.36, 7.66, 18.39], [-5.04, 5.18, 18.39], [-5.04, -0.83, 18.83], [-3.35, 7.35, 20.71], [-5.04, -1.06, 21.0], [-3.35, 6.4, 21.27], [-6.75, 5.37, 21.81], [-5.02, -1.59, 23.2], [-6.88, 4.92, 24.04], [-5.11, -2.45, 23.77], [-5.23, 6.46, 24.5], [-1.68, 1.58, 7.23], [-0.0, 2.96, 7.67], [-1.68, 0.56, 7.59], [-1.68, 4.42, 8.0], [-0.0, 2.78, 9.91], [-1.68, 4.23, 10.31], [-0.0, 1.74, 10.35], [-0.0, 0.69, 10.78], [-1.68, 3.95, 12.59], [-0.0, 0.42, 13.03], [-1.68, 2.91, 13.03], [-1.68, 1.86, 13.48], [-0.0, 0.12, 15.27], [-1.68, 1.56, 15.71], [-0.0, 4.04, 15.71], [-3.36, 3.0, 16.15], [-1.68, 1.26, 17.95], [-0.0, 2.7, 18.39], [-1.68, 0.21, 18.39], [-1.68, 4.13, 18.83], [-10.07, -2.51, 20.73], [-1.67, 3.98, 21.09], [-0.02, 1.47, 21.19], [-3.36, 0.35, 21.6], [-1.65, 3.39, 23.32], [-3.35, -0.16, 23.75], [-1.78, 2.55, 23.89], [-2.01, 1.45, 24.56], [-1.68, 6.55, 7.23], [-0.0, 7.92, 7.67], [-1.68, 5.53, 7.59], [-1.68, -0.55, 8.0], [-0.0, 7.75, 9.91], [-1.68, -0.74, 10.31], [-0.0, 6.71, 10.35], [-0.0, 5.66, 10.78], [-1.68, 8.92, 12.59], [-0.0, 5.39, 13.03], [-1.68, 7.88, 13.03], [-1.68, 6.83, 13.48], [-0.0, 5.09, 15.27], [-1.68, 6.53, 15.71], [-0.0, 9.01, 15.71], [-3.36, 7.97, 16.15], [-1.68, 6.23, 17.95], [-0.0, 7.66, 18.39], [-1.68, 5.18, 18.39], [-1.68, 9.1, 18.83], [-10.06, 2.4, 20.72], [-1.67, 8.88, 21.0], [-10.05, 1.44, 21.25], [-3.36, 5.37, 21.84], [-1.68, 8.35, 23.2], [-3.35, 4.94, 24.09], [-1.59, 7.49, 23.77], [-1.47, 6.46, 24.5], [-8.4, -3.38, 7.23], [-6.72, -2.01, 7.67], [-8.4, 5.53, 7.59], [-8.4, -0.55, 8.0], [-6.72, -2.19, 9.91], [-8.4, -0.74, 10.31], [-6.72, -3.23, 10.35], [-6.72, 5.66, 10.78], [-8.4, -1.01, 12.59], [-6.72, 5.39, 13.03], [-8.4, -2.06, 13.03], [-8.4, -3.1, 13.48], [-6.72, 5.09, 15.27], [-8.4, -3.41, 15.71], [-6.72, -0.92, 15.71], [-10.08, -1.97, 16.15], [-8.4, -3.71, 17.95], [-6.72, -2.27, 18.39], [-8.4, 5.18, 18.39], [-8.4, -0.83, 18.83], [-6.73, -2.56, 20.72], [-8.38, -1.0, 21.04], [-6.74, 6.41, 21.25], [-0.05, 0.39, 21.68], [-8.28, -1.5, 23.27], [-0.23, -0.0, 23.88], [-8.5, -2.32, 23.82], [-8.88, -3.37, 24.51], [-8.4, 1.58, 7.23], [-6.72, 2.96, 7.67], [-8.4, 0.56, 7.59], [-8.4, 4.42, 8.0], [-6.72, 2.78, 9.91], [-8.4, 4.23, 10.31], [-6.72, 1.74, 10.35], [-6.72, 0.69, 10.78], [-8.4, 3.95, 12.59], [-6.72, 0.42, 13.03], [-8.4, 2.91, 13.03], [-8.4, 1.86, 13.48], [-6.72, 0.12, 15.27], [-8.4, 1.56, 15.71], [-6.72, 4.04, 15.71], [-10.08, 3.0, 16.15], [-8.4, 1.26, 17.95], [-6.72, 2.7, 18.39], [-8.4, 0.21, 18.39], [-8.4, 4.13, 18.83], [-6.72, 2.46, 20.73], [-8.41, 3.97, 21.04], [-6.69, 1.47, 21.19], [-10.03, 0.4, 21.81], [-8.5, 3.47, 23.27], [-9.89, -0.05, 24.04], [-8.27, 2.65, 23.83], [-7.9, 1.6, 24.52], [-7.38, 1.94, 37.44], [-7.38, -1.07, 37.57], [-5.37, -0.31, 35.7], [-5.37, 2.49, 35.67], [-7.38, 1.89, 33.84], [-7.38, -0.89, 33.84], [-5.37, -0.28, 32.04], [-5.37, 2.5, 32.04], [-7.38, 1.89, 30.23], [-7.38, -0.89, 30.24], [-5.36, -0.28, 28.41], [-5.35, 2.49, 28.37], [-7.43, 1.98, 26.57], [-7.35, -0.99, 26.59], [-5.37, 6.91, 37.44], [-5.37, 3.9, 37.57], [-3.35, 4.66, 35.7], [-3.35, 7.46, 35.67], [-5.37, 6.85, 33.84], [-5.37, 4.08, 33.84], [-3.35, 4.68, 32.04], [-3.35, 7.47, 32.04], [-5.37, 6.85, 30.24], [-5.36, 4.07, 30.22], [-3.35, 4.67, 28.36], [-3.35, 7.46, 28.43], [-5.35, 6.94, 26.6], [-5.38, 3.99, 26.58], [-3.35, 1.94, 37.44], [-3.35, -1.07, 37.57], [-1.33, -0.31, 35.7], [-1.34, 2.49, 35.67], [-3.35, 1.89, 33.84], [-3.35, -0.89, 33.84], [-1.34, -0.28, 32.04], [-1.34, 2.5, 32.04], [-3.35, 1.89, 30.23], [-3.35, -0.89, 30.24], [-1.34, -0.28, 28.41], [-1.35, 2.49, 28.37], [-3.35, 1.92, 26.36], [-3.35, -1.02, 26.59], [-1.34, 6.91, 37.44], [-1.34, 3.9, 37.57], [-9.4, -0.31, 35.7], [-9.4, 2.49, 35.67], [-1.34, 6.85, 33.84], [-1.34, 4.08, 33.84], [-9.4, -0.28, 32.04], [-9.4, 2.5, 32.04], [-1.34, 6.85, 30.24], [-1.34, 4.07, 30.22], [-9.4, -0.28, 28.39], [-9.41, 2.5, 28.41], [-1.35, 6.94, 26.6], [-1.32, 3.99, 26.58], [-9.4, -3.02, 37.44], [-9.4, 3.9, 37.57], [-7.38, 4.66, 35.7], [-7.38, -2.47, 35.67], [-9.4, -3.08, 33.84], [-9.4, 4.08, 33.84], [-7.38, 4.68, 32.04], [-7.38, -2.47, 32.04], [-9.4, -3.07, 30.23], [-9.4, 4.08, 30.24], [-7.38, 4.69, 28.38], [-7.37, -2.47, 28.41], [-9.35, -2.98, 26.57], [-9.43, 3.98, 26.59]], "relaxed_positions_A": [[-5.04, 1.58, 7.23], [-3.36, 2.96, 7.67], [-5.04, 0.56, 7.59], [-5.04, 4.42, 8.0], [-3.36, 2.78, 9.91], [-5.04, 4.23, 10.31], [-3.36, 1.74, 10.35], [-3.36, 0.69, 10.78], [-5.04, 3.95, 12.59], [-3.36, 0.42, 13.03], [-5.04, 2.91, 13.03], [-5.04, 1.86, 13.48], [-3.36, 0.12, 15.27], [-5.04, 1.56, 15.71], [-3.36, 4.04, 15.71], [-6.72, 3.0, 16.15], [-5.04, 1.26, 17.95], [-3.36, 2.7, 18.39], [-5.04, 0.21, 18.39], [-5.04, 4.13, 18.83], [-3.36, 2.44, 20.67], [-5.04, 3.93, 21.13], [-3.36, 1.41, 21.11], [-6.66, 0.38, 21.63], [-5.05, 3.42, 23.29], [-6.48, -0.02, 23.9], [-4.91, 2.54, 23.85], [-4.68, 1.45, 24.47], [-5.04, 6.55, 7.23], [-3.36, 7.92, 7.67], [-5.04, 5.53, 7.59], [-5.04, -0.55, 8.0], [-3.36, 7.75, 9.91], [-5.04, -0.74, 10.31], [-3.36, 6.71, 10.35], [-3.36, 5.66, 10.78], [-5.04, -1.01, 12.59], [-3.36, 5.39, 13.03], [-5.04, -2.06, 13.03], [-5.04, 6.83, 13.48], [-3.36, 5.09, 15.27], [-5.04, 6.53, 15.71], [-3.36, -0.92, 15.71], [-6.72, -1.97, 16.15], [-5.04, 6.23, 17.95], [-3.36, 7.66, 18.39], [-5.04, 5.18, 18.39], [-5.04, -0.83, 18.83], [-3.36, 7.34, 20.64], [-5.04, -1.11, 21.02], [-3.35, 6.35, 21.23], [-6.76, 5.36, 21.76], [-5.02, -1.59, 23.17], [-6.9, 4.94, 24.1], [-5.11, -2.46, 23.76], [-5.22, 6.47, 24.47], [-1.68, 1.58, 7.23], [-0.0, 2.96, 7.67], [-1.68, 0.56, 7.59], [-1.68, 4.42, 8.0], [-0.0, 2.78, 9.91], [-1.68, 4.23, 10.31], [-0.0, 1.74, 10.35], [-0.0, 0.69, 10.78], [-1.68, 3.95, 12.59], [0.0, 0.42, 13.03], [-1.68, 2.91, 13.03], [-1.68, 1.86, 13.48], [0.0, 0.12, 15.27], [-1.68, 1.56, 15.71], [0.0, 4.04, 15.71], [-3.36, 3.0, 16.15], [-1.68, 1.26, 17.95], [0.0, 2.7, 18.39], [-1.68, 0.21, 18.39], [-1.68, 4.13, 18.83], [-10.07, -2.53, 20.67], [-1.67, 3.93, 21.13], [-0.02, 1.42, 21.16], [-3.36, 0.33, 21.54], [-1.66, 3.42, 23.29], [-3.35, -0.18, 23.75], [-1.8, 2.54, 23.85], [-2.02, 1.45, 24.47], [-1.68, 6.55, 7.23], [-0.0, 7.92, 7.67], [-1.68, 5.53, 7.59], [-1.68, -0.55, 8.0], [-0.0, 7.75, 9.91], [-1.68, -0.74, 10.31], [-0.0, 6.71, 10.35], [-0.0, 5.66, 10.78], [-1.68, 8.92, 12.59], [0.0, 5.39, 13.03], [-1.68, 7.88, 13.03], [-1.68, 6.83, 13.48], [0.0, 5.09, 15.27], [-1.68, 6.53, 15.71], [0.0, 9.01, 15.71], [-3.36, 7.97, 16.15], [-1.68, 6.23, 17.95], [0.0, 7.66, 18.39], [-1.68, 5.18, 18.39], [-1.68, 9.1, 18.83], [-10.05, 2.39, 20.65], [-1.67, 8.83, 21.02], [-10.04, 1.4, 21.22], [-3.36, 5.37, 21.78], [-1.68, 8.35, 23.18], [-3.35, 4.94, 24.16], [-1.6, 7.48, 23.77], [-1.48, 6.47, 24.47], [-8.4, -3.38, 7.23], [-6.72, -2.01, 7.67], [-8.4, 5.53, 7.59], [-8.4, -0.55, 8.0], [-6.72, -2.19, 9.91], [-8.4, -0.74, 10.31], [-6.72, -3.23, 10.35], [-6.72, 5.66, 10.78], [-8.4, -1.01, 12.59], [-6.72, 5.39, 13.03], [-8.4, -2.06, 13.03], [-8.4, -3.1, 13.48], [-6.72, 5.09, 15.27], [-8.4, -3.41, 15.71], [-6.72, -0.92, 15.71], [-10.08, -1.97, 16.15], [-8.4, -3.71, 17.95], [-6.72, -2.27, 18.39], [-8.4, 5.18, 18.39], [-8.4, -0.83, 18.83], [-6.73, -2.58, 20.65], [-8.38, -1.05, 21.08], [-6.75, 6.36, 21.22], [-0.05, 0.38, 21.63], [-8.3, -1.49, 23.26], [-0.23, -0.02, 23.9], [-8.52, -2.33, 23.82], [-8.88, -3.37, 24.48], [-8.4, 1.58, 7.23], [-6.72, 2.96, 7.67], [-8.4, 0.56, 7.59], [-8.4, 4.42, 8.0], [-6.72, 2.78, 9.91], [-8.4, 4.23, 10.31], [-6.72, 1.74, 10.35], [-6.72, 0.69, 10.78], [-8.4, 3.95, 12.59], [-6.72, 0.42, 13.03], [-8.4, 2.91, 13.03], [-8.4, 1.86, 13.48], [-6.72, 0.12, 15.27], [-8.4, 1.56, 15.71], [-6.72, 4.04, 15.71], [-10.08, 3.0, 16.15], [-8.4, 1.26, 17.95], [-6.72, 2.7, 18.39], [-8.4, 0.21, 18.39], [-8.4, 4.13, 18.83], [-6.71, 2.44, 20.67], [-8.41, 3.92, 21.08], [-6.69, 1.42, 21.16], [-10.03, 0.4, 21.76], [-8.48, 3.48, 23.26], [-9.88, -0.02, 24.1], [-8.26, 2.63, 23.82], [-7.9, 1.6, 24.48], [-7.38, 1.96, 37.51], [-7.38, -1.06, 37.64], [-5.37, -0.29, 35.78], [-5.37, 2.51, 35.74], [-7.38, 1.9, 33.92], [-7.38, -0.88, 33.92], [-5.37, -0.27, 32.11], [-5.37, 2.51, 32.11], [-7.38, 1.93, 30.26], [-7.38, -0.85, 30.28], [-5.36, -0.28, 28.43], [-5.36, 2.51, 28.37], [-7.45, 1.98, 26.56], [-7.35, -0.98, 26.59], [-5.37, 6.93, 37.51], [-5.37, 3.91, 37.64], [-3.35, 4.68, 35.78], [-3.35, 7.47, 35.74], [-5.37, 6.87, 33.92], [-5.37, 4.09, 33.92], [-3.35, 4.7, 32.11], [-3.35, 7.48, 32.11], [-5.36, 6.89, 30.28], [-5.36, 4.11, 30.27], [-3.35, 4.68, 28.39], [-3.35, 7.48, 28.43], [-5.35, 6.95, 26.59], [-5.37, 3.98, 26.56], [-3.35, 1.96, 37.51], [-3.35, -1.06, 37.64], [-1.34, -0.29, 35.78], [-1.34, 2.51, 35.74], [-3.35, 1.9, 33.92], [-3.35, -0.88, 33.92], [-1.34, -0.27, 32.11], [-1.34, 2.51, 32.11], [-3.35, 1.92, 30.26], [-3.35, -0.85, 30.29], [-1.35, -0.28, 28.43], [-1.35, 2.51, 28.37], [-3.35, 1.93, 26.34], [-3.35, -1.01, 26.59], [-1.34, 6.93, 37.51], [-1.34, 3.91, 37.64], [-9.4, -0.29, 35.78], [-9.4, 2.51, 35.74], [-1.34, 6.87, 33.92], [-1.34, 4.09, 33.92], [-9.4, -0.27, 32.11], [-9.4, 2.51, 32.11], [-1.34, 6.89, 30.28], [-1.34, 4.11, 30.27], [-9.4, -0.28, 28.42], [-9.42, 2.52, 28.42], [-1.36, 6.95, 26.59], [-1.32, 3.98, 26.56], [-9.4, -3.01, 37.51], [-9.4, 3.91, 37.64], [-7.38, 4.68, 35.78], [-7.38, -2.46, 35.74], [-9.4, -3.07, 33.92], [-9.4, 4.09, 33.92], [-7.38, 4.7, 32.11], [-7.38, -2.45, 32.11], [-9.4, -3.04, 30.26], [-9.4, 4.12, 30.28], [-7.38, 4.69, 28.42], [-7.37, -2.45, 28.42], [-9.33, -2.98, 26.56], [-9.42, 3.98, 26.59]], "largest_force_eV_per_A": 0.068}, "run_times": ["structure search with the learned potential PET-MAD and D3 (238 atoms): 1,122 s on 16 vCPUs (AMD EPYC).", "r²SCAN+rVV10 potentials and edges of a bulk crystal in our DFT code (4 atoms): 4 s on 16 vCPUs (AMD EPYC).", "HSE06 band edges of a bulk crystal in our DFT code (4 atoms): 9 s on 16 vCPUs (Intel Xeon).", "r²SCAN+rVV10 relaxation of a slab in our DFT code, 3 runs (70 to 238 atoms): 107 to 624 s each on 16 vCPUs (Intel Xeon).", "r²SCAN+rVV10 single point of a slab in our DFT code (238 atoms): 248 s on 60 vCPUs (Intel Xeon).", "r²SCAN+rVV10 single point of a slab in our DFT code, 2 runs (70 to 168 atoms): 77 to 148 s each on 16 vCPUs (Intel Xeon)."]}